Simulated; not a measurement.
{"series": "The (0001) films of Os (hcp)", "what_changes": "the thickness", "about": "These values are gathered from the members' own records, and the series may have further members that aren't given here. A pair of members is compared in the methods that have both. The methods disagree on it if two put it in opposite orders, each by more than any stated margin, and it's otherwise too close to tell if one is within that margin. Signs are counted likewise. A percentage is null where the mean size is within the margin. Agreement between methods doesn't show that they're right.", "quantities": [{"quantity": "the ballistic conductance per area along [11-20], in 1/(fΩ m²)", "methods_and_checks": [{"for": ["0.22 nm, of Os"], "about": "Plane-wave DFT in VASP, for perfect, free-standing cuts through the crystal, relaxed in r²SCAN in their shortest repeat, and scaled to each other method's lattice. Sizes are nominal. The ballistic conductance counts the open channels at 300 K, and isn't a resistivity. It hasn't been checked against measurements."}, {"for": ["0.43 nm, of Os2", "0.65 nm, of Os3", "0.86 nm, of Os4", "1.08 nm, of Os5", "1.51 nm, of Os7", "1.73 nm, of Os8", "2.38 nm, of Os11", "3.02 nm, of Os14", "4.10 nm, of Os19", "4.97 nm, of Os23"], "about": "Plane-wave DFT in VASP, for perfect, free-standing cuts through the crystal, relaxed in r²SCAN in their shortest repeat, and scaled to each other method's lattice. PBEsol+SOC has spin–orbit coupling. Sizes are nominal. The ballistic conductance counts the open channels at 300 K, and isn't a resistivity. It hasn't been checked against measurements."}], "members": [{"member": "0.22 nm, of Os", "note": "The density hadn't fully settled in the relaxation's last step, so the structure and the moments that are listed with it are less sure. It has moments in r²SCAN, unlike the bulk in these runs. r²SCAN tends to overestimate a metal's moments, so they may be too large or spurious. The methods differ by over half on the largest moment, which is part of their spread. In r²SCAN a start from larger moments didn't settle or gave no result.", "r²SCAN": 3.3, "PBEsol": 4.02, "RPBE": 3.79}, {"member": "0.43 nm, of Os2", "r²SCAN": 1.7, "PBEsol": 1.71, "RPBE": 1.65, "PBEsol+SOC": 1.54}, {"member": "0.65 nm, of Os3", "r²SCAN": 1.48, "PBEsol": 1.51, "RPBE": 1.47, "PBEsol+SOC": 1.46}, {"member": "0.86 nm, of Os4", "r²SCAN": 1.47, "PBEsol": 1.51, "RPBE": 1.47, "PBEsol+SOC": 1.44}, {"member": "1.08 nm, of Os5", "r²SCAN": 1.57, "PBEsol": 1.59, "RPBE": 1.56, "PBEsol+SOC": 1.51}, {"member": "1.51 nm, of Os7", "r²SCAN": 1.36, "PBEsol": 1.37, "RPBE": 1.35, "PBEsol+SOC": 1.29}, {"member": "1.73 nm, of Os8", "r²SCAN": 1.33, "PBEsol": 1.35, "RPBE": 1.32, "PBEsol+SOC": 1.29}, {"member": "2.38 nm, of Os11", "r²SCAN": 1.26, "PBEsol": 1.28, "RPBE": 1.25, "PBEsol+SOC": 1.2}, {"member": "3.02 nm, of Os14", "r²SCAN": 1.24, "PBEsol": 1.25, "RPBE": 1.23, "PBEsol+SOC": 1.2}, {"member": "4.10 nm, of Os19", "note": "A start with moments didn't settle or gave no result, so a lower magnetic state may be missed.", "r²SCAN": 1.21, "PBEsol": 1.23, "RPBE": 1.2, "PBEsol+SOC": 1.18}, {"member": "4.97 nm, of Os23", "r²SCAN": 1.22, "PBEsol": 1.24, "RPBE": 1.21, "PBEsol+SOC": 1.17}], "agreement": {"margin": 0.04, "all methods": {"on_each_member's_sign": {"agree": 11, "disagree": 0}, "on_each_pair's_order": {"agree": 46, "disagree": 0, "too_close_to_tell": 9}}, "PBEsol against r²SCAN": {"on_each_member's_sign": {"agree": 11, "disagree": 0}, "on_each_pair's_order": {"agree": 48, "disagree": 0, "too_close_to_tell": 7}, "mean_difference": 0.0836, "mean_absolute_difference_as_percent_of_the_mean_size": 5.4, "mean_absolute_difference_in_changes_between_members_as_percent_of_their_mean_size": 26.8}, "RPBE against r²SCAN": {"on_each_member's_sign": {"agree": 11, "disagree": 0}, "on_each_pair's_order": {"agree": 48, "disagree": 0, "too_close_to_tell": 7}, "mean_difference": 0.0327, "mean_absolute_difference_as_percent_of_the_mean_size": 3.6, "mean_absolute_difference_in_changes_between_members_as_percent_of_their_mean_size": 19.7}, "PBEsol+SOC against r²SCAN": {"on_each_member's_sign": {"agree": 10, "disagree": 0}, "on_each_pair's_order": {"agree": 36, "disagree": 0, "too_close_to_tell": 9}, "mean_difference": -0.056, "mean_absolute_difference_as_percent_of_the_mean_size": 4.0, "mean_absolute_difference_in_changes_between_members_as_percent_of_their_mean_size": 20.2}}}, {"quantity": "the ballistic conductance per area along [1-100], in 1/(fΩ m²)", "methods_and_checks": [{"for": ["0.22 nm, of Os"], "about": "Plane-wave DFT in VASP, for perfect, free-standing cuts through the crystal, relaxed in r²SCAN in their shortest repeat, and scaled to each other method's lattice. Sizes are nominal. The ballistic conductance counts the open channels at 300 K, and isn't a resistivity. It hasn't been checked against measurements."}, {"for": ["0.43 nm, of Os2", "0.65 nm, of Os3", "0.86 nm, of Os4", "1.08 nm, of Os5", "1.51 nm, of Os7", "1.73 nm, of Os8", "2.38 nm, of Os11", "3.02 nm, of Os14", "4.10 nm, of Os19", "4.97 nm, of Os23"], "about": "Plane-wave DFT in VASP, for perfect, free-standing cuts through the crystal, relaxed in r²SCAN in their shortest repeat, and scaled to each other method's lattice. PBEsol+SOC has spin–orbit coupling. Sizes are nominal. The ballistic conductance counts the open channels at 300 K, and isn't a resistivity. It hasn't been checked against measurements."}], "members": [{"member": "0.22 nm, of Os", "note": "The density hadn't fully settled in the relaxation's last step, so the structure and the moments that are listed with it are less sure. It has moments in r²SCAN, unlike the bulk in these runs. r²SCAN tends to overestimate a metal's moments, so they may be too large or spurious. The methods differ by over half on the largest moment, which is part of their spread. In r²SCAN a start from larger moments didn't settle or gave no result.", "r²SCAN": 3.23, "PBEsol": 3.97, "RPBE": 3.78}, {"member": "0.43 nm, of Os2", "r²SCAN": 1.67, "PBEsol": 1.68, "RPBE": 1.62, "PBEsol+SOC": 1.52}, {"member": "0.65 nm, of Os3", "r²SCAN": 1.45, "PBEsol": 1.48, "RPBE": 1.44, "PBEsol+SOC": 1.46}, {"member": "0.86 nm, of Os4", "r²SCAN": 1.45, "PBEsol": 1.48, "RPBE": 1.44, "PBEsol+SOC": 1.44}, {"member": "1.08 nm, of Os5", "r²SCAN": 1.56, "PBEsol": 1.58, "RPBE": 1.54, "PBEsol+SOC": 1.51}, {"member": "1.51 nm, of Os7", "r²SCAN": 1.35, "PBEsol": 1.36, "RPBE": 1.34, "PBEsol+SOC": 1.28}, {"member": "1.73 nm, of Os8", "r²SCAN": 1.32, "PBEsol": 1.34, "RPBE": 1.31, "PBEsol+SOC": 1.28}, {"member": "2.38 nm, of Os11", "r²SCAN": 1.24, "PBEsol": 1.26, "RPBE": 1.23, "PBEsol+SOC": 1.19}, {"member": "3.02 nm, of Os14", "r²SCAN": 1.21, "PBEsol": 1.23, "RPBE": 1.2, "PBEsol+SOC": 1.18}, {"member": "4.10 nm, of Os19", "note": "A start with moments didn't settle or gave no result, so a lower magnetic state may be missed.", "r²SCAN": 1.18, "PBEsol": 1.19, "RPBE": 1.16, "PBEsol+SOC": 1.15}, {"member": "4.97 nm, of Os23", "r²SCAN": 1.19, "PBEsol": 1.2, "RPBE": 1.18, "PBEsol+SOC": 1.14}], "agreement": {"margin": 0.03, "all methods": {"on_each_member's_sign": {"agree": 11, "disagree": 0}, "on_each_pair's_order": {"agree": 48, "disagree": 0, "too_close_to_tell": 7}}, "PBEsol against r²SCAN": {"on_each_member's_sign": {"agree": 11, "disagree": 0}, "on_each_pair's_order": {"agree": 49, "disagree": 0, "too_close_to_tell": 6}, "mean_difference": 0.0836, "mean_absolute_difference_as_percent_of_the_mean_size": 5.5, "mean_absolute_difference_in_changes_between_members_as_percent_of_their_mean_size": 27.7}, "RPBE against r²SCAN": {"on_each_member's_sign": {"agree": 11, "disagree": 0}, "on_each_pair's_order": {"agree": 49, "disagree": 0, "too_close_to_tell": 6}, "mean_difference": 0.0355, "mean_absolute_difference_as_percent_of_the_mean_size": 4.2, "mean_absolute_difference_in_changes_between_members_as_percent_of_their_mean_size": 22.3}, "PBEsol+SOC against r²SCAN": {"on_each_member's_sign": {"agree": 10, "disagree": 0}, "on_each_pair's_order": {"agree": 38, "disagree": 0, "too_close_to_tell": 7}, "mean_difference": -0.047, "mean_absolute_difference_as_percent_of_the_mean_size": 3.6, "mean_absolute_difference_in_changes_between_members_as_percent_of_their_mean_size": 22.9}}}, {"quantity": "the excess energy over the bulk and any surplus element, for the nominal surface, as a mean of both faces, in J/m²", "methods_and_checks": [{"for": ["0.22 nm, of Os"], "about": "Plane-wave DFT in VASP, for perfect, free-standing cuts through the crystal, relaxed in r²SCAN in their shortest repeat, and scaled to each other method's lattice. Sizes are nominal. The ballistic conductance counts the open channels at 300 K, and isn't a resistivity. It hasn't been checked against measurements."}, {"for": ["0.43 nm, of Os2", "0.65 nm, of Os3", "0.86 nm, of Os4", "1.08 nm, of Os5", "1.51 nm, of Os7", "1.73 nm, of Os8", "2.38 nm, of Os11", "3.02 nm, of Os14", "4.10 nm, of Os19", "4.97 nm, of Os23"], "about": "Plane-wave DFT in VASP, for perfect, free-standing cuts through the crystal, relaxed in r²SCAN in their shortest repeat, and scaled to each other method's lattice. PBEsol+SOC has spin–orbit coupling. Sizes are nominal. The ballistic conductance counts the open channels at 300 K, and isn't a resistivity. It hasn't been checked against measurements."}], "members": [{"member": "0.22 nm, of Os", "note": "The density hadn't fully settled in the relaxation's last step, so the structure and the moments that are listed with it are less sure. It has moments in r²SCAN, unlike the bulk in these runs. r²SCAN tends to overestimate a metal's moments, so they may be too large or spurious. The methods differ by over half on the largest moment, which is part of their spread. In r²SCAN a start from larger moments didn't settle or gave no result.", "r²SCAN": 3.64, "PBEsol": 3.96, "RPBE": 3.25}, {"member": "0.43 nm, of Os2", "r²SCAN": 3.01, "PBEsol": 3.2, "RPBE": 2.6}, {"member": "0.65 nm, of Os3", "r²SCAN": 3.04, "PBEsol": 3.24, "RPBE": 2.63}, {"member": "0.86 nm, of Os4", "r²SCAN": 3.22, "PBEsol": 3.4, "RPBE": 2.79}, {"member": "1.08 nm, of Os5", "r²SCAN": 3.24, "PBEsol": 3.43, "RPBE": 2.81}, {"member": "1.51 nm, of Os7", "r²SCAN": 3.19, "PBEsol": 3.37, "RPBE": 2.77}, {"member": "1.73 nm, of Os8", "r²SCAN": 3.2, "PBEsol": 3.39, "RPBE": 2.78}, {"member": "2.38 nm, of Os11", "r²SCAN": 3.19, "PBEsol": 3.38, "RPBE": 2.77}, {"member": "3.02 nm, of Os14", "r²SCAN": 3.18, "PBEsol": 3.37, "RPBE": 2.76}, {"member": "4.10 nm, of Os19", "note": "A start with moments didn't settle or gave no result, so a lower magnetic state may be missed.", "r²SCAN": 3.19, "PBEsol": 3.38, "RPBE": 2.77}, {"member": "4.97 nm, of Os23", "r²SCAN": 3.19, "PBEsol": 3.38, "RPBE": 2.77}], "agreement": {"margin": 0.03, "all methods": {"on_each_member's_sign": {"agree": 11, "disagree": 0}, "on_each_pair's_order": {"agree": 31, "disagree": 0, "too_close_to_tell": 24}}, "PBEsol against r²SCAN": {"on_each_member's_sign": {"agree": 11, "disagree": 0}, "on_each_pair's_order": {"agree": 32, "disagree": 0, "too_close_to_tell": 23}, "mean_difference": 0.201, "mean_absolute_difference_as_percent_of_the_mean_size": 6.3, "mean_absolute_difference_in_changes_between_members_as_percent_of_their_mean_size": 19.1}, "RPBE against r²SCAN": {"on_each_member's_sign": {"agree": 11, "disagree": 0}, "on_each_pair's_order": {"agree": 31, "disagree": 0, "too_close_to_tell": 24}, "mean_difference": -0.417, "mean_absolute_difference_as_percent_of_the_mean_size": 13.0, "mean_absolute_difference_in_changes_between_members_as_percent_of_their_mean_size": 7.6}}}]}